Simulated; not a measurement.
{"material": "Pn-3m SiC₂N₄(111) on R-3 Te₄O₉(0001)", "family": "junctions of semiconductors and insulators", "design": {"substrate": "Te4O9", "film": "SiC2N4", "fit": 1}, "method": "One abrupt interface between two stoichiometric slabs in vacuum, at 0 K, with the film strained to the substrate. Indices are on the axes of each space group's standard setting. Each crystal was relaxed beforehand in r²SCAN+rVV10 in VASP. The learned potential PET-MAD ranked its faces and endings, and with D3 chose the arrangement, and but for magnetic metals and some other magnets set the film's thinning and inner displacements and each slab's far face, which DFT holds as they are. r²SCAN+rVV10 in our DFT code (PAW, 480 eV, dipole correction) relaxed up to 6 Å on each side of the interface, and the same atoms of each slab alone, for up to three pairs of endings. The values are those of the pair with the highest work of separation less the cost of its two cuts, which is the potential's less what the bare slabs gain in DFT. That pair's bare film is then compared, by its shape, with a table, made once beforehand, of the substrates that this library's calculations relaxed for the same cut of its face. Here the most like of them lies clearly above the lowest in a cell that tiles this one, of those with no more paired anions. So the film is also started from that lowest slab, strained to fit, and relaxed and run in the same way as the search's. It ends 0.35 J/m² lower, so the work of separation, the film's bare levels and the dipole are that film's. The field that carries the film's band edges to the interface in the joined cell is still fitted with the search's own film. Band edges are those of the unstrained bulk crystals in HSE06, plus any spin–orbit shift, lined up by the atoms' potentials in each slab's middle, and followed to the interface along any field there. The spin–orbit shifts of Te₄O₉ are from r²SCAN in VASP.", "check_against_measurements": {"summary": "The valence offsets were compared with published measurements on 103 pairs, whatever face was measured, and the conduction offsets on 40, many of them derived from measured gaps. They were 0.91 and 0.93 eV off (root mean square). Half of the valence offsets were within 0.38 eV, but 19 missed by over 1 eV, and the worst by 3.9 eV. Sorted afterwards, those with a face that is said to be made neutral by a partly filled plane, or with a warning of a field, did no better than predicting no change, and those with a gap of over 6 eV were about 1.2 eV off. The work and the dipole are unchecked. About a fifth of the library was added after this comparison: most of its magnets, ordered alloys and semimetals, every crystal of over 24 atoms, and those with Pr, Nd or a noble gas.", "properties": {"valence offset": {"bar": "missed, with a mean error in a change of 0.92 eV, against a bar of 0.35 and 1.76 for predicting no change", "least_change_taken_as_resolved": "0.95 eV"}, "conduction offset": {"bar": "missed, with a mean error in a change of 0.70 eV, against a bar of 0.35 and 1.42 for predicting no change", "least_change_taken_as_resolved": "0.95 eV"}}}, "warnings": ["Only those faces of Te₄O₉ that have small cells were tried, so it may have one of lower energy.", "Nothing tests how far the two crystals would react in time, or whether this interface could be grown. Other faces, endings or oxygen contents can give very different values."], "caution": "Some of these results are doubtful; see the notes after them.", "substrate": {"formula": "Te4O9", "space_group": "R-3", "lattice_lengths_A": [9.298, 9.298, 14.438], "face": "(0001)", "cells_in_the_ending": 1, "outer_planes_before_relaxing": "Te₃O₃, O₆ at 0.5 Å, Te at 1.1 Å, Te at 1.6 Å", "on_the_relaxed_bare_face": "each element's outermost atom lies at a depth of 0.0 Å for O and 0.3 Å for Te", "hse06_gap_eV": 3.62, "r2scan_rvv10_gap_without_spin_orbit_coupling_eV": 2.86, "spin_orbit_coupling_included": true, "bare_ionisation_energy_eV": 7.43, "bare_electron_affinity_eV": 3.81}, "film": {"formula": "SiC2N4", "space_group": "Pn-3m", "lattice_lengths_A": [6.639, 6.639, 6.639], "face": "(111)", "cells_in_the_ending": 1, "outer_planes_before_relaxing": "SiN, N₃ at 0.8 Å, C₄ at 1.2 Å, N₃ at 1.6 Å", "on_the_relaxed_bare_face": "each element's outermost atom lies at a depth of 0.0 Å for N, 0.7 Å for C and 0.9 Å for Si", "note": "The lattice lengths are the unstrained crystal's, and the bare levels the strained film's.", "hse06_gap_eV": 5.56, "r2scan_rvv10_gap_without_spin_orbit_coupling_eV": 4.79, "spin_orbit_coupling_included": false, "bare_ionisation_energy_eV": null, "bare_electron_affinity_eV": null}, "fit": "1 cell of SiC₂N₄(111) on 1 of Te₄O₉(0001), with [10-1] along [11-20], in 74.9 Å² and 174 atoms; the film is strained by −1.0% and −1.0% in the plane and −0.7% along its normal", "values": {"valence_offset_eV": 0.61, "conduction_offset_eV": 2.56, "work_of_separation_J_per_m2": 0.63, "shortest_distance_across_A": 1.65, "interface_dipole_eV": null, "alignment": "staggered (type II), with the lower conduction edge in Te₄O₉ and the higher valence edge in SiC₂N₄"}, "standard_errors": {}, "definitions": {"valence_offset_eV": "The film's valence edge less the substrate's.", "conduction_offset_eV": "The film's conduction edge less the substrate's.", "work_of_separation_J_per_m2": "The energy to part the interface into two relaxed slabs, with the film still strained.", "shortest_distance_across_A": "The shortest distance between an atom of the substrate and one of the film.", "interface_dipole_eV": "How far joining raises the film's levels against the substrate's, from where a common vacuum level puts them."}, "search": ["the learned potential PET-MAD, with D3's dispersion, relaxed 32 placings, and has a work of separation of 1.04 J/m² for this one, against its own bare slabs", "Te₄O₉ ends, before relaxing and in one cell of its face, in Te₃O₃, O₆ at 0.5 Å, Te at 1.1 Å, Te at 1.6 Å", "SiC₂N₄ ends, before relaxing and in one cell of its face, in SiN, N₃ at 0.8 Å, C₄ at 1.2 Å, N₃ at 1.6 Å"], "other_endings": [], "bonding": "shortest distance across 1.65 Å (Si–O, the film's atom first); contacts within 1.17 times their covalent radii and 0.7 Å of both atoms' shortest: Si–O 1.3 per nm² at 1.65 Å, N–Te 1.3 per nm² at 2.37 Å", "structure": {"cell_A": [[9.298, 0.0, 0.0], [-4.649, 8.052, 0.0], [0.0, 0.0, 50.4]], "symbols": "O O O Te Te Te O O O O O O Te Te O O O O O O Te Te Te O O O O O O Te Te Te O O O O O O Te Te O O O O O O Te Te Te O O O O O O Te Te Te O O O O O O Te Te O O O O O O Te Te Te O O O O O O Te Te Te O O O O O O Te Te O O O O O O Te Te Te O O O N Si N N N C C C C N N N Si N N Si N N N C C C C N N N Si N N Si N N N C C C C N N N Si N N Si N N N C C C C N N N Si N N Si N N N C C C C N N N Si N", "substrate_atoms": 104, "positions_from_the_learned_potential_A": [[1.53, 0.21, 7.51], [4.07, 6.62, 7.51], [8.35, 1.22, 7.51], [7.19, 2.8, 7.79], [3.48, 0.42, 7.79], [3.28, 4.83, 7.79], [1.52, 5.61, 7.91], [-0.55, 3.93, 7.92], [-0.98, 6.56, 7.92], [2.5, 2.9, 8.3], [5.91, 4.44, 8.3], [5.54, 0.71, 8.3], [0.0, 0.0, 8.63], [0.0, 5.37, 9.12], [7.01, 2.43, 9.65], [3.24, 0.77, 9.65], [3.69, 4.86, 9.65], [3.14, 7.74, 9.84], [0.48, 1.47, 9.84], [-3.61, 6.9, 9.83], [2.09, 2.48, 10.12], [5.75, 5.01, 10.12], [6.11, 0.57, 10.12], [-1.53, 5.22, 10.26], [0.64, 6.77, 10.26], [0.9, 4.12, 10.25], [6.18, 2.83, 12.4], [4.01, 1.29, 12.4], [3.76, 3.94, 12.4], [2.55, 5.54, 12.57], [-1.12, 3.08, 12.57], [-1.42, 7.49, 12.57], [1.52, 0.26, 12.78], [4.11, 6.61, 12.78], [8.32, 1.18, 12.78], [-2.27, 5.6, 13.07], [1.34, 7.22, 13.07], [0.93, 3.29, 13.07], [4.65, 2.68, 13.52], [4.65, 8.05, 13.96], [2.27, 5.13, 14.4], [-1.34, 3.52, 14.4], [-0.93, 7.45, 14.4], [3.13, 2.43, 14.7], [5.18, 4.13, 14.7], [5.63, 1.5, 14.7], [-2.55, 5.2, 14.91], [1.12, 7.66, 14.91], [1.42, 3.25, 14.91], [3.12, 7.91, 15.07], [0.64, 1.4, 15.07], [-3.76, 6.8, 15.07], [1.53, 5.51, 17.22], [-0.64, 3.97, 17.22], [-0.89, 6.62, 17.22], [2.55, 0.17, 17.38], [3.53, 5.76, 17.38], [7.88, 2.12, 17.38], [6.17, 2.94, 17.59], [4.11, 1.24, 17.59], [3.67, 3.87, 17.59], [7.03, 0.24, 17.89], [1.34, 1.85, 17.89], [5.58, 5.97, 17.89], [-0.0, 5.37, 18.33], [4.65, 2.68, 18.77], [-2.38, 7.82, 19.22], [3.31, 6.21, 19.22], [-0.93, 2.08, 19.22], [-1.52, 5.11, 19.51], [0.54, 6.81, 19.51], [0.98, 4.18, 19.51], [2.1, 7.88, 19.72], [1.12, 2.29, 19.72], [-3.23, 5.93, 19.72], [3.12, 2.54, 19.89], [5.29, 4.08, 19.89], [5.54, 1.43, 19.89], [1.54, 0.17, 21.97], [4.03, 6.65, 21.98], [8.4, 1.25, 21.96], [7.15, 2.81, 22.21], [3.49, 0.47, 22.32], [3.23, 4.82, 22.29], [1.5, 5.68, 22.52], [-0.6, 3.95, 22.3], [-0.93, 6.61, 22.51], [2.54, 2.86, 22.81], [5.84, 4.38, 22.84], [5.54, 0.87, 22.97], [0.0, 0.02, 23.12], [-0.06, 5.28, 23.63], [7.21, 2.48, 24.14], [3.17, 0.72, 24.17], [3.66, 4.92, 24.14], [3.13, 7.81, 24.27], [0.51, 1.47, 24.29], [-3.61, 6.91, 24.27], [2.13, 2.44, 24.64], [5.68, 5.03, 24.64], [6.26, 0.89, 24.72], [-1.6, 5.13, 24.73], [0.53, 6.58, 25.03], [0.89, 4.04, 24.69], [1.63, 0.23, 42.89], [0.41, 5.87, 41.48], [-0.45, 4.48, 41.6], [2.05, 5.83, 41.6], [-0.35, 7.31, 41.37], [1.12, 0.53, 41.86], [-1.63, 4.13, 41.65], [2.93, 4.96, 41.58], [4.57, 0.46, 41.39], [6.57, 3.68, 41.75], [3.84, 4.21, 41.61], [4.76, 1.63, 41.44], [5.1, 3.23, 41.0], [0.53, 0.91, 40.81], [5.26, 3.44, 39.38], [0.59, 0.78, 39.16], [4.03, 7.79, 38.54], [2.11, 0.22, 38.57], [0.31, 2.33, 38.5], [5.24, 3.45, 38.18], [2.92, 7.47, 38.19], [-1.72, 7.48, 38.2], [0.6, 3.46, 38.19], [1.82, 7.22, 37.78], [-0.95, 6.65, 37.77], [0.92, 4.56, 37.8], [0.6, 6.14, 37.26], [5.24, 3.47, 36.98], [0.59, 6.13, 35.58], [5.24, 3.45, 35.31], [4.03, 2.36, 34.8], [6.78, 2.92, 34.79], [4.91, 5.05, 34.78], [0.59, 6.14, 34.37], [2.92, 2.1, 34.39], [7.58, 2.11, 34.39], [5.24, 6.14, 34.38], [1.82, 1.85, 33.98], [8.35, 1.28, 33.97], [-3.73, 7.24, 33.99], [0.6, 0.77, 33.45], [0.59, 6.15, 33.17], [0.59, 0.76, 31.77], [0.6, 6.14, 31.5], [-0.62, 5.05, 30.99], [2.13, 5.6, 30.99], [0.26, 7.73, 30.97], [0.59, 0.77, 30.57], [-1.73, 4.79, 30.58], [2.93, 4.79, 30.59], [5.24, 0.78, 30.58], [6.48, 4.49, 30.17], [3.76, 4.01, 30.23], [5.55, 1.88, 30.22], [5.25, 3.45, 29.63], [0.63, 0.81, 29.37], [5.22, 3.43, 27.95], [0.37, 0.92, 27.73], [3.98, 7.72, 27.27], [1.87, 0.74, 26.94], [-0.29, 2.42, 27.29], [5.04, 2.94, 26.86], [2.89, 7.22, 27.31], [2.85, 0.03, 27.07], [-0.18, 3.62, 27.25], [1.81, 6.68, 27.37], [-0.79, 7.46, 27.2], [-0.16, 4.82, 27.26], [0.33, 6.31, 26.64], [4.89, 2.58, 25.71]], "relaxed_positions_A": [[1.53, 0.21, 7.51], [4.07, 6.62, 7.51], [8.35, 1.22, 7.51], [7.19, 2.8, 7.79], [3.48, 0.42, 7.79], [3.28, 4.83, 7.79], [1.52, 5.61, 7.91], [-0.55, 3.93, 7.92], [-0.98, 6.56, 7.92], [2.5, 2.9, 8.3], [5.91, 4.44, 8.3], [5.54, 0.71, 8.3], [0.0, 0.0, 8.63], [0.0, 5.37, 9.12], [7.01, 2.43, 9.65], [3.24, 0.77, 9.65], [3.69, 4.86, 9.65], [3.14, 7.74, 9.84], [0.48, 1.47, 9.84], [-3.61, 6.9, 9.83], [2.09, 2.48, 10.12], [5.75, 5.01, 10.12], [6.11, 0.57, 10.12], [-1.53, 5.22, 10.26], [0.64, 6.77, 10.26], [0.9, 4.12, 10.25], [6.18, 2.83, 12.4], [4.01, 1.29, 12.4], [3.76, 3.94, 12.4], [2.55, 5.54, 12.57], [-1.12, 3.08, 12.57], [-1.42, 7.49, 12.57], [1.52, 0.26, 12.78], [4.11, 6.61, 12.78], [8.32, 1.18, 12.78], [-2.27, 5.6, 13.07], [1.34, 7.22, 13.07], [0.93, 3.29, 13.07], [4.65, 2.68, 13.52], [4.65, 8.05, 13.96], [2.27, 5.13, 14.4], [-1.34, 3.52, 14.4], [-0.93, 7.45, 14.4], [3.13, 2.43, 14.7], [5.18, 4.13, 14.7], [5.63, 1.5, 14.7], [-2.55, 5.2, 14.91], [1.12, 7.66, 14.91], [1.42, 3.25, 14.91], [3.12, 7.91, 15.07], [0.64, 1.4, 15.07], [-3.76, 6.8, 15.07], [1.53, 5.51, 17.22], [-0.64, 3.97, 17.22], [-0.89, 6.62, 17.22], [2.55, 0.17, 17.38], [3.53, 5.76, 17.38], [7.88, 2.12, 17.38], [6.17, 2.94, 17.59], [4.11, 1.24, 17.59], [3.67, 3.87, 17.59], [7.03, 0.24, 17.89], [1.34, 1.85, 17.89], [5.58, 5.97, 17.89], [0.0, 5.37, 18.33], [4.65, 2.68, 18.77], [-2.38, 7.82, 19.22], [3.31, 6.21, 19.22], [-0.93, 2.08, 19.22], [-1.52, 5.11, 19.51], [0.54, 6.81, 19.51], [0.98, 4.18, 19.51], [2.1, 7.88, 19.72], [1.12, 2.29, 19.72], [-3.23, 5.93, 19.72], [3.12, 2.54, 19.89], [5.29, 4.08, 19.89], [5.54, 1.43, 19.89], [1.55, 0.17, 21.98], [4.03, 6.67, 21.98], [8.41, 1.27, 21.97], [7.16, 2.83, 22.22], [3.5, 0.47, 22.35], [3.22, 4.84, 22.29], [1.49, 5.68, 22.55], [-0.61, 3.98, 22.32], [-0.91, 6.63, 22.53], [2.54, 2.87, 22.82], [5.85, 4.37, 22.85], [5.52, 0.88, 23.02], [0.01, 0.02, 23.11], [-0.06, 5.3, 23.64], [7.21, 2.49, 24.14], [3.15, 0.73, 24.18], [3.67, 4.93, 24.13], [3.14, 7.83, 24.25], [0.52, 1.45, 24.29], [-3.63, 6.9, 24.26], [2.12, 2.44, 24.64], [5.68, 5.03, 24.64], [6.28, 0.91, 24.75], [-1.6, 5.16, 24.72], [0.53, 6.57, 25.04], [0.87, 4.03, 24.67], [1.6, 0.23, 42.88], [0.38, 5.88, 41.47], [-0.48, 4.49, 41.58], [2.02, 5.83, 41.58], [-0.38, 7.32, 41.36], [1.09, 0.54, 41.85], [-1.66, 4.13, 41.64], [2.9, 4.96, 41.57], [4.54, 0.47, 41.38], [6.54, 3.69, 41.74], [3.81, 4.21, 41.6], [4.73, 1.63, 41.42], [5.07, 3.24, 40.99], [0.5, 0.92, 40.79], [5.23, 3.45, 39.37], [0.56, 0.78, 39.15], [4.0, 7.79, 38.53], [2.08, 0.23, 38.55], [0.28, 2.34, 38.49], [5.21, 3.46, 38.17], [2.89, 7.48, 38.18], [-1.75, 7.48, 38.18], [0.57, 3.46, 38.18], [1.79, 7.22, 37.77], [-0.98, 6.66, 37.76], [0.89, 4.56, 37.79], [0.57, 6.15, 37.24], [5.21, 3.47, 36.97], [0.56, 6.14, 35.56], [5.22, 3.46, 35.29], [4.0, 2.37, 34.79], [6.75, 2.92, 34.78], [4.88, 5.06, 34.77], [0.56, 6.14, 34.36], [2.89, 2.11, 34.38], [7.55, 2.11, 34.38], [5.22, 6.15, 34.37], [1.79, 1.85, 33.97], [8.32, 1.29, 33.96], [-3.76, 7.25, 33.98], [0.57, 0.78, 33.44], [0.56, 6.15, 33.16], [0.56, 0.77, 31.76], [0.57, 6.14, 31.49], [-0.65, 5.05, 30.98], [2.1, 5.61, 30.97], [0.23, 7.74, 30.96], [0.56, 0.77, 30.56], [-1.76, 4.79, 30.57], [2.9, 4.8, 30.57], [5.22, 0.78, 30.57], [6.45, 4.48, 30.16], [3.73, 4.01, 30.2], [5.52, 1.89, 30.2], [5.22, 3.45, 29.62], [0.59, 0.81, 29.36], [5.21, 3.45, 27.94], [0.36, 0.91, 27.71], [4.0, 7.7, 27.22], [1.88, 0.72, 26.97], [-0.29, 2.4, 27.25], [5.02, 2.93, 26.85], [2.91, 7.19, 27.3], [2.88, 0.03, 27.09], [-0.19, 3.61, 27.25], [1.85, 6.62, 27.38], [-0.74, 7.48, 27.23], [-0.17, 4.81, 27.27], [0.34, 6.3, 26.66], [4.86, 2.55, 25.7]], "largest_force_eV_per_A": 0.024}, "notes_on_the_results": {"warnings": ["Alone, the slab of SiC₂N₄ has states deep in its gap, as a face that isn't fully reconstructed does. Its bare levels, the dipole and the work may therefore be far from a real surface's, and so may the line-up where the crystals hardly bond.", "The joined cell has rearranged, moving an atom of N in SiC₂N₄ by 1.4 Å, and another search could end elsewhere.", "The crystals have begun to react or mix, and the values include that. These atoms have lost at least half of their shortest bonds to their own crystal, and are bonded to the other: 1 O of Te₄O₉ (from Te to Si).", "Alone, the slab of SiC₂N₄ has rearranged, moving an atom of N by 2.7 Å. Its bare levels are that slab's, and the work is measured against it.", "In the joined cell, through much of the slab of SiC₂N₄, some distances between neighbours have changed by about 0.3 Å beyond any strain, so it may no longer have the structure that is named.", "The joined cell is the search's own, and wasn't started again from the lower bare film, so it may not be the lowest. A lower one would have a higher work, and could have another line-up and dipole.", "The comparison with measurements had each search's own bare slabs and joined cell, so it doesn't test a work that is found this way."], "why_null": "Values of bare_ionisation_energy_eV, bare_electron_affinity_eV and interface_dipole_eV that aren't known to be sound are left out."}, "run_times": ["structure search with the learned potential PET-MAD and D3 (174 atoms): 823 s on 16 vCPUs (AMD EPYC).", "r²SCAN+rVV10 potentials and edges of a bulk crystal in our DFT code, 2 runs (14 to 26 atoms): 5 to 13 s each on 16 vCPUs (AMD EPYC).", "HSE06 band edges of a bulk crystal in our DFT code (26 atoms): 14 s on 60 vCPUs (Intel Xeon).", "HSE06 band edges of a bulk crystal in our DFT code (14 atoms): 7 s on 16 vCPUs (AMD EPYC).", "r²SCAN+rVV10 relaxation of a slab in our DFT code, 3 runs (70 to 174 atoms): 57 to 317 s each on 16 vCPUs (AMD EPYC, Intel Xeon).", "r²SCAN+rVV10 single point of a slab in our DFT code, 3 runs (70 to 174 atoms): 55 to 371 s each on 16 vCPUs (Intel Xeon).", "r²SCAN+rVV10 relaxation of the film that starts from the table's slab in our DFT code (70 atoms): 51 s on 16 vCPUs (Intel Xeon).", "r²SCAN+rVV10 single point of the film that starts from the table's slab in our DFT code (70 atoms): 55 s on 16 vCPUs (Intel Xeon).", "HSE06 band edges of Te₄O₉, at listed points and over the zone, in our DFT code (26 atoms): 20 s on 16 vCPUs (AMD EPYC).", "HSE06 band edges of SiC₂N₄, at listed points and over the zone, in our DFT code (14 atoms): 13 s on 16 vCPUs (AMD EPYC)."]}